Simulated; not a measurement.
{"series": "Thermal ALD on Pt(111) with (CH3)2NNH2", "what_changes": "the metal's precursor", "about": "These values are gathered from the members' own records, and the series may have further members that aren't given here. A pair of members is compared in the methods that have both. The methods disagree on it if two put it in opposite orders, each by more than any stated margin, and it's otherwise too close to tell if one is within that margin. Signs are counted likewise. A percentage is null where the mean size is within the margin. Agreement between methods doesn't show that they're right.", "quantities": [{"quantity": "the lowest temperature at which the film grows, limited or not, in K", "methods_and_checks": ["Our own mean-field simulations of thermal ALD on one face of the film, every 25 °C from 50 to 650 °C, with rate constants from plane-wave DFT: rev-vdW-DF2's structures and vibrations, and each functional's single points. Doses are 10 Pa of the precursor for 2 s and 100 Pa of each co-reactant for 10 s. optB88-vdW is close kin to rev-vdW-DF2, and RPBE has no dispersion, which can give a molecule a false barrier to landing. The model has only the film's own surface and buries free carbon only where a quantity says so, so it can miss the decomposition that ends a real window. It assumes that by-products never return, so that an uphill cycle can run, that a dose of Si or B limits itself, and that just one layer of a compound film can react in a cycle, and mixes freely. It also assumes that H and a co-reactant's own species don't crowd the precursor's, though in DFT's layers they do. Many windows rest on that, so a note gives rev-vdW-DF2's value with shared crowding where it differs. Each cycle has its own list of steps, whose choice can change a carbon-bearing precursor's growth hundreds of times, and decide whether there is any. A full layer can jam, since a step's products need their whole size in it, which can give a false lack of growth. Growth can be very sensitive to those sizes: making one residue 7% smaller cut one cycle's a hundredfold, and giving fragments that differ only in H their own sizes, in place of one, moved some onsets by over 200 K, in several functionals alike. Growth counts as the film's where it's near its composition, the precursor doesn't go on depositing with its residues, and no one foreign solid stays favoured, with over one atom a nm² of its foreign elements on the face, through all the doses (in unlimited growth, the precursor's) of the last cycle, or of most of the last ones where they swing. One usually is after some dose, so a real film may be impure. Growth doesn't count as self-limited where a longer dose of the precursor, or of a co-reactant with Al or Zn, was found to raise the deposit steeply, to several layers. All four functionals put every checked deposition from a halide, a carbonyl or RuO4 too far uphill, by about half of its enthalpy's mean size, so a lack of growth, or etching, may be false even where they agree. This model missed our pass mark against published processes (70% of each outcome right, and temperatures within 50 K, better than guessing their median and 75% in order). So did an earlier version, whose cases guided its changes. It ran at its own doses, on flat faces, and is fitted to no case, but wasn't built blind to any. Growth counted, self-limited or not, at any temperature that the paper tried, unless one foreign solid stayed favoured. The figures are rev-vdW-DF2's. Its new cases are too few for a pass. Of 6 processes that grew the metal, it grew it in 3, but all of those are just old cases with one more dose. In 6 that grew an oxide or a nitride, it grew no metal, but nothing else either. For 7 precursors, its temperatures of decomposition were a mean 219 K from the published ones (42% of the absolute temperature; +162 K with its sign), or 120 K (23%; +40 K) if their carbon can become graphite, against 85 K for guessing their median. Many of the published ones are only upper bounds, and one is disputed. On the old cases, which are no test of the changes, it grew the metal in 19 of the 24 that did (RPBE in 4, and rev-vdW-DF2 in 2 if every adsorbate crowds every other), and wrongly in 3 of the 11 that didn't. It was off by 78 K (16%; +58 K) in 18 lowest reported temperatures of growth, against 47 K for guessing, and by 267 K (50%; +255 K) in 8 of decomposition, or 126 K (24%; +37 K) with graphite, against 86 K. Temperatures outside 50 to 650 °C count as those ends, and without graphite 9 of the 15 precursors didn't decompose below 650 °C. Most of the processes that grew the metal burn the ligands of Ru, Rh or Ir, and none confirms the model's growth from a chloride, or of a silicide or an aluminide. The model also missed our pass mark on published processes for Co, Cu, Ni, Pt, W and four nitrides, with no silicide or aluminide among them. They were listed beforehand, but the model was then changed after runs on closely related cycles, and a few weren't calculated. In rev-vdW-DF2 it grew the metal in 13 of 15 that did (7 if every adsorbate crowds every other, and 4 in RPBE), though two of those were only a Cu precursor's own decomposition. The count stayed at 13 until more of nitrogen's steps were added, which made it 14, but that came after these results had been seen, so the gain is no test. It grew the metal in just 2 of 12 more that had been set aside as poorer tests. It grew a conducting nitride in 2 of 10 that did, and only from 450 °C. Of 28 that gave an oxide, another nitride or nothing, it wrongly grew the conductor in 11 (4 with that crowding), and nothing in 14. With O₂ or O₃ as the only co-reactant, all 12 processes of Co, Cu, Ni and W really gave oxides, but it gave the metal in 7. It was off by a mean 122 K (23% of the absolute temperature; +89 K with its sign) in 11 lowest reported temperatures of growth, most of all on the nitrides, against 79 K for guessing their median. In 11 temperatures of decomposition, many only bounds and none on Cu or Ni, it was off by 264 K (51%; +264 K), or 135 K (26%; +84 K) with graphite, against 66 K. Those figures count as 650 °C the 2 that didn't grow below that, and the 7 that didn't decompose (1 with graphite)."], "members": [{"member": "Pt(CH2CHCH2)2", "note": "None up to 923 K in rev-vdW-DF2, r²SCAN+rVV10 and optB88-vdW. The cycles already deposit from 348 K in rev-vdW-DF2 (solid C), 323 K in r²SCAN+rVV10 (solid C), 348 K in optB88-vdW (solid C) and 473 K in RPBE (solid C), and only the favouring of that solid keeps this from counting. How much of it would form wasn't calculated. As the precursor lands, a ligand already lets go of much of its hold on the metal, so its binding includes that, and its first barriers aren't those of the whole molecule. Whether a search finds such a form is partly chance, and can make similar precursors' binding differ by over 2 eV. The precursor's carbon has no sink in the model's main runs, so any that stays shuts the face, and limits the growth by assumption. A lack of deposition by the precursor alone, or a window's upper end, is therefore no sign that it's stable. In the other limit, if its carbon can also become graphite with no barrier, which may be too easy, the precursor alone first goes on depositing at 50 °C in rev-vdW-DF2. Only bare C atoms and chains become graphite, so any other fragments can jam the face, and delay that by over 100 K. Growth counts as self-limited at 300 °C in rev-vdW-DF2; 350 to 400 °C in r²SCAN+rVV10; 250 °C in optB88-vdW; 650 °C in RPBE, though it's unlimited at a lower temperature. Only thresholds tell the two apart, so it may still rise in step with the dose. ", "RPBE": 923.0}, {"member": "Pt(CH3)2(CO)2", "note": "None up to 923 K in rev-vdW-DF2, r²SCAN+rVV10, optB88-vdW and RPBE. The cycles already deposit from 398 K in rev-vdW-DF2 (solid C), 398 K in r²SCAN+rVV10 (solid C), 423 K in optB88-vdW (solid C) and 373 K in RPBE (solid C), and only the favouring of that solid keeps this from counting. How much of it would form wasn't calculated. The precursor's carbon has no sink in the model's main runs, so any that stays shuts the face, and limits the growth by assumption. A lack of deposition by the precursor alone, or a window's upper end, is therefore no sign that it's stable. In the other limit, if its carbon can also become graphite with no barrier, which may be too easy, the precursor alone first goes on depositing at 125 °C in rev-vdW-DF2. Only bare C atoms and chains become graphite, so any other fragments can jam the face, and delay that by over 100 K. "}, {"member": "Pt(CH3)2(cod)", "note": "None up to 923 K in rev-vdW-DF2, r²SCAN+rVV10, optB88-vdW and RPBE. With shared crowding, 848 K. The cycles already deposit from 848 K in rev-vdW-DF2 (solid C), 873 K in r²SCAN+rVV10 (solid C) and 823 K in optB88-vdW (solid C), and only the favouring of that solid keeps this from counting. How much of it would form wasn't calculated. As the precursor lands, a ligand already lets go of much of its hold on the metal, so its binding includes that, and its first barriers aren't those of the whole molecule. Whether a search finds such a form is partly chance, and can make similar precursors' binding differ by over 2 eV. The precursor's carbon has no sink in the model's main runs, so any that stays shuts the face, and limits the growth by assumption. A lack of deposition by the precursor alone, or a window's upper end, is therefore no sign that it's stable. In the other limit, if its carbon can also become graphite with no barrier, which may be too easy, the precursor alone first goes on depositing at 450 °C in rev-vdW-DF2. Only bare C atoms and chains become graphite, so any other fragments can jam the face, and delay that by over 100 K."}, {"member": "Pt(CH3)3Cp", "note": "None up to 923 K in rev-vdW-DF2, r²SCAN+rVV10, optB88-vdW and RPBE. With shared crowding, 823 K. The cycles already deposit from 773 K in rev-vdW-DF2 (solid C), 848 K in r²SCAN+rVV10 (solid C) and 748 K in optB88-vdW (solid C), and only the favouring of that solid keeps this from counting. How much of it would form wasn't calculated. As the precursor lands, a ligand already lets go of much of its hold on the metal, so its binding includes that, and its first barriers aren't those of the whole molecule. Whether a search finds such a form is partly chance, and can make similar precursors' binding differ by over 2 eV. The precursor's carbon has no sink in the model's main runs, so any that stays shuts the face, and limits the growth by assumption. A lack of deposition by the precursor alone, or a window's upper end, is therefore no sign that it's stable. In the other limit, if its carbon can also become graphite with no barrier, which may be too easy, the precursor alone first goes on depositing at 425 °C in rev-vdW-DF2. Only bare C atoms and chains become graphite, so any other fragments can jam the face, and delay that by over 100 K."}, {"member": "Pt(MeCp)(CH3)3", "note": "None up to 923 K in rev-vdW-DF2, r²SCAN+rVV10, optB88-vdW and RPBE. With shared crowding, 848 K. The cycles already deposit from 923 K in rev-vdW-DF2 (solid C), 873 K in r²SCAN+rVV10 (solid C) and 773 K in optB88-vdW (solid C), and only the favouring of that solid keeps this from counting. How much of it would form wasn't calculated. The precursor's carbon has no sink in the model's main runs, so any that stays shuts the face, and limits the growth by assumption. A lack of deposition by the precursor alone, or a window's upper end, is therefore no sign that it's stable. In the other limit, if its carbon can also become graphite with no barrier, which may be too easy, the precursor alone first goes on depositing at 425 °C in rev-vdW-DF2. Only bare C atoms and chains become graphite, so any other fragments can jam the face, and delay that by over 100 K. "}, {"member": "Pt(PF3)4", "note": "None up to 923 K in rev-vdW-DF2, optB88-vdW and RPBE. With shared crowding, 548 K. The cycles already deposit from 498 K in rev-vdW-DF2 (solid C), 498 K in r²SCAN+rVV10 (solid C) and 498 K in optB88-vdW (solid C), and only the favouring of that solid keeps this from counting. How much of it would form wasn't calculated.", "r²SCAN+rVV10": 823.0}, {"member": "Pt(acac)2", "note": "None up to 923 K in rev-vdW-DF2, r²SCAN+rVV10, optB88-vdW and RPBE. With shared crowding, 598 K. The cycles already deposit from 548 K in rev-vdW-DF2 (solid C), 548 K in r²SCAN+rVV10 (solid C) and 548 K in optB88-vdW (solid C), and only the favouring of that solid keeps this from counting. How much of it would form wasn't calculated. The precursor's carbon has no sink in the model's main runs, so any that stays shuts the face, and limits the growth by assumption. A lack of deposition by the precursor alone, or a window's upper end, is therefore no sign that it's stable. In the other limit, if its carbon can also become graphite with no barrier, which may be too easy, the precursor alone first goes on depositing at 175 °C in rev-vdW-DF2. Only bare C atoms and chains become graphite, so any other fragments can jam the face, and delay that by over 100 K."}, {"member": "PtF6", "note": "None up to 923 K in rev-vdW-DF2, r²SCAN+rVV10, optB88-vdW and RPBE. PtF4 leaves as fast as its vapour pressure in the model allows at 50 to 75 °C in rev-vdW-DF2; 175 °C in r²SCAN+rVV10; 100 to 125 °C in optB88-vdW. That rate is an upper bound, and the pressure can be several powers of ten off, so any etching, onset or end of growth there is unsure."}]}, {"quantity": "the lowest temperature at which the precursor by itself goes on depositing its metal, or a carbide, nitride, oxide or phosphide of it, in K", "methods_and_checks": ["Our own mean-field simulations of thermal ALD on one face of the film, every 25 °C from 50 to 650 °C, with rate constants from plane-wave DFT: rev-vdW-DF2's structures and vibrations, and each functional's single points. Doses are 10 Pa of the precursor for 2 s and 100 Pa of each co-reactant for 10 s. optB88-vdW is close kin to rev-vdW-DF2, and RPBE has no dispersion, which can give a molecule a false barrier to landing. The model has only the film's own surface and buries free carbon only where a quantity says so, so it can miss the decomposition that ends a real window. It assumes that by-products never return, so that an uphill cycle can run, that a dose of Si or B limits itself, and that just one layer of a compound film can react in a cycle, and mixes freely. It also assumes that H and a co-reactant's own species don't crowd the precursor's, though in DFT's layers they do. Many windows rest on that, so a note gives rev-vdW-DF2's value with shared crowding where it differs. Each cycle has its own list of steps, whose choice can change a carbon-bearing precursor's growth hundreds of times, and decide whether there is any. A full layer can jam, since a step's products need their whole size in it, which can give a false lack of growth. Growth can be very sensitive to those sizes: making one residue 7% smaller cut one cycle's a hundredfold, and giving fragments that differ only in H their own sizes, in place of one, moved some onsets by over 200 K, in several functionals alike. Growth counts as the film's where it's near its composition, the precursor doesn't go on depositing with its residues, and no one foreign solid stays favoured, with over one atom a nm² of its foreign elements on the face, through all the doses (in unlimited growth, the precursor's) of the last cycle, or of most of the last ones where they swing. One usually is after some dose, so a real film may be impure. Growth doesn't count as self-limited where a longer dose of the precursor, or of a co-reactant with Al or Zn, was found to raise the deposit steeply, to several layers. All four functionals put every checked deposition from a halide, a carbonyl or RuO4 too far uphill, by about half of its enthalpy's mean size, so a lack of growth, or etching, may be false even where they agree. This model missed our pass mark against published processes (70% of each outcome right, and temperatures within 50 K, better than guessing their median and 75% in order). So did an earlier version, whose cases guided its changes. It ran at its own doses, on flat faces, and is fitted to no case, but wasn't built blind to any. Growth counted, self-limited or not, at any temperature that the paper tried, unless one foreign solid stayed favoured. The figures are rev-vdW-DF2's. Its new cases are too few for a pass. Of 6 processes that grew the metal, it grew it in 3, but all of those are just old cases with one more dose. In 6 that grew an oxide or a nitride, it grew no metal, but nothing else either. For 7 precursors, its temperatures of decomposition were a mean 219 K from the published ones (42% of the absolute temperature; +162 K with its sign), or 120 K (23%; +40 K) if their carbon can become graphite, against 85 K for guessing their median. Many of the published ones are only upper bounds, and one is disputed. On the old cases, which are no test of the changes, it grew the metal in 19 of the 24 that did (RPBE in 4, and rev-vdW-DF2 in 2 if every adsorbate crowds every other), and wrongly in 3 of the 11 that didn't. It was off by 78 K (16%; +58 K) in 18 lowest reported temperatures of growth, against 47 K for guessing, and by 267 K (50%; +255 K) in 8 of decomposition, or 126 K (24%; +37 K) with graphite, against 86 K. Temperatures outside 50 to 650 °C count as those ends, and without graphite 9 of the 15 precursors didn't decompose below 650 °C. Most of the processes that grew the metal burn the ligands of Ru, Rh or Ir, and none confirms the model's growth from a chloride, or of a silicide or an aluminide. The model also missed our pass mark on published processes for Co, Cu, Ni, Pt, W and four nitrides, with no silicide or aluminide among them. They were listed beforehand, but the model was then changed after runs on closely related cycles, and a few weren't calculated. In rev-vdW-DF2 it grew the metal in 13 of 15 that did (7 if every adsorbate crowds every other, and 4 in RPBE), though two of those were only a Cu precursor's own decomposition. The count stayed at 13 until more of nitrogen's steps were added, which made it 14, but that came after these results had been seen, so the gain is no test. It grew the metal in just 2 of 12 more that had been set aside as poorer tests. It grew a conducting nitride in 2 of 10 that did, and only from 450 °C. Of 28 that gave an oxide, another nitride or nothing, it wrongly grew the conductor in 11 (4 with that crowding), and nothing in 14. With O₂ or O₃ as the only co-reactant, all 12 processes of Co, Cu, Ni and W really gave oxides, but it gave the metal in 7. It was off by a mean 122 K (23% of the absolute temperature; +89 K with its sign) in 11 lowest reported temperatures of growth, most of all on the nitrides, against 79 K for guessing their median. In 11 temperatures of decomposition, many only bounds and none on Cu or Ni, it was off by 264 K (51%; +264 K), or 135 K (26%; +84 K) with graphite, against 66 K. Those figures count as 650 °C the 2 that didn't grow below that, and the 7 that didn't decompose (1 with graphite)."], "members": [{"member": "Pt(CH2CHCH2)2", "note": "Perhaps lower in rev-vdW-DF2, r²SCAN+rVV10 and optB88-vdW. As the precursor lands, a ligand already lets go of much of its hold on the metal, so its binding includes that, and its first barriers aren't those of the whole molecule. Whether a search finds such a form is partly chance, and can make similar precursors' binding differ by over 2 eV. The precursor's carbon has no sink in the model's main runs, so any that stays shuts the face, and limits the growth by assumption. A lack of deposition by the precursor alone, or a window's upper end, is therefore no sign that it's stable. In the other limit, if its carbon can also become graphite with no barrier, which may be too easy, the precursor alone first goes on depositing at 50 °C in rev-vdW-DF2. Only bare C atoms and chains become graphite, so any other fragments can jam the face, and delay that by over 100 K.", "rev-vdW-DF2": 323.0, "r²SCAN+rVV10": 323.0, "optB88-vdW": 323.0, "RPBE": 473.0}, {"member": "Pt(CH3)2(CO)2", "note": "With shared crowding, 473 K. The precursor's carbon has no sink in the model's main runs, so any that stays shuts the face, and limits the growth by assumption. A lack of deposition by the precursor alone, or a window's upper end, is therefore no sign that it's stable. In the other limit, if its carbon can also become graphite with no barrier, which may be too easy, the precursor alone first goes on depositing at 125 °C in rev-vdW-DF2. Only bare C atoms and chains become graphite, so any other fragments can jam the face, and delay that by over 100 K.", "rev-vdW-DF2": 398.0, "r²SCAN+rVV10": 398.0, "optB88-vdW": 398.0, "RPBE": 398.0}, {"member": "Pt(CH3)2(cod)", "note": "No temperature can be given in rev-vdW-DF2, r²SCAN+rVV10, optB88-vdW and RPBE. As the precursor lands, a ligand already lets go of much of its hold on the metal, so its binding includes that, and its first barriers aren't those of the whole molecule. Whether a search finds such a form is partly chance, and can make similar precursors' binding differ by over 2 eV. The precursor's carbon has no sink in the model's main runs, so any that stays shuts the face, and limits the growth by assumption. A lack of deposition by the precursor alone, or a window's upper end, is therefore no sign that it's stable. In the other limit, if its carbon can also become graphite with no barrier, which may be too easy, the precursor alone first goes on depositing at 450 °C in rev-vdW-DF2. Only bare C atoms and chains become graphite, so any other fragments can jam the face, and delay that by over 100 K."}, {"member": "Pt(CH3)3Cp", "note": "No temperature can be given in rev-vdW-DF2, r²SCAN+rVV10 and RPBE. As the precursor lands, a ligand already lets go of much of its hold on the metal, so its binding includes that, and its first barriers aren't those of the whole molecule. Whether a search finds such a form is partly chance, and can make similar precursors' binding differ by over 2 eV. The precursor's carbon has no sink in the model's main runs, so any that stays shuts the face, and limits the growth by assumption. A lack of deposition by the precursor alone, or a window's upper end, is therefore no sign that it's stable. In the other limit, if its carbon can also become graphite with no barrier, which may be too easy, the precursor alone first goes on depositing at 425 °C in rev-vdW-DF2. Only bare C atoms and chains become graphite, so any other fragments can jam the face, and delay that by over 100 K.", "optB88-vdW": 923.0}, {"member": "Pt(MeCp)(CH3)3", "note": "No temperature can be given in rev-vdW-DF2, r²SCAN+rVV10 and RPBE. The precursor's carbon has no sink in the model's main runs, so any that stays shuts the face, and limits the growth by assumption. A lack of deposition by the precursor alone, or a window's upper end, is therefore no sign that it's stable. In the other limit, if its carbon can also become graphite with no barrier, which may be too easy, the precursor alone first goes on depositing at 425 °C in rev-vdW-DF2. Only bare C atoms and chains become graphite, so any other fragments can jam the face, and delay that by over 100 K.", "optB88-vdW": 923.0}, {"member": "Pt(PF3)4", "note": "None up to 923 K in RPBE. Perhaps lower in rev-vdW-DF2, r²SCAN+rVV10 and optB88-vdW.", "rev-vdW-DF2": 323.0, "r²SCAN+rVV10": 323.0, "optB88-vdW": 323.0}, {"member": "Pt(acac)2", "note": "No temperature can be given in rev-vdW-DF2 and RPBE. The precursor's carbon has no sink in the model's main runs, so any that stays shuts the face, and limits the growth by assumption. A lack of deposition by the precursor alone, or a window's upper end, is therefore no sign that it's stable. In the other limit, if its carbon can also become graphite with no barrier, which may be too easy, the precursor alone first goes on depositing at 175 °C in rev-vdW-DF2. Only bare C atoms and chains become graphite, so any other fragments can jam the face, and delay that by over 100 K.", "r²SCAN+rVV10": 673.0, "optB88-vdW": 598.0}, {"member": "PtF6", "note": "None up to 923 K in rev-vdW-DF2, r²SCAN+rVV10, optB88-vdW and RPBE. PtF4 leaves as fast as its vapour pressure in the model allows at 50 to 75 °C in rev-vdW-DF2; 175 °C in r²SCAN+rVV10; 125 °C in optB88-vdW. That rate is an upper bound, and the pressure can be several powers of ten off, so any etching, onset or end of growth there is unsure."}], "agreement": {"margin": 25.0, "all methods but RPBE": {"on_each_member's_sign": {"agree": 4, "disagree": 0}, "on_each_pair's_order": {"agree": 5, "disagree": 0, "too_close_to_tell": 1}}, "all methods": {"on_each_member's_sign": {"agree": 4, "disagree": 0}, "on_each_pair's_order": {"agree": 4, "disagree": 1, "too_close_to_tell": 1}}, "r²SCAN+rVV10 against optB88-vdW": {"on_each_member's_sign": {"agree": 4, "disagree": 0}, "on_each_pair's_order": {"agree": 5, "disagree": 0, "too_close_to_tell": 1}, "mean_difference": 18.8, "mean_absolute_difference_as_percent_of_the_mean_size": 4.6, "mean_absolute_difference_in_changes_between_members_as_percent_of_their_mean_size": 25.0}, "rev-vdW-DF2 against optB88-vdW": {"on_each_member's_sign": {"agree": 3, "disagree": 0}, "on_each_pair's_order": {"agree": 2, "disagree": 0, "too_close_to_tell": 1}, "mean_difference": 0.0, "mean_absolute_difference_as_percent_of_the_mean_size": 0.0, "mean_absolute_difference_in_changes_between_members_as_percent_of_their_mean_size": 0.0}, "RPBE against optB88-vdW": {"on_each_member's_sign": {"agree": 2, "disagree": 0}, "on_each_pair's_order": {"agree": 0, "disagree": 1}, "mean_difference": 75.0, "mean_absolute_difference_as_percent_of_the_mean_size": 20.8, "mean_absolute_difference_in_changes_between_members_as_percent_of_their_mean_size": 200.0}}}, {"quantity": "the lowest temperature at which one dose of the precursor by itself leaves a C atom a nm² in broken ligands, in K", "methods_and_checks": ["Our own mean-field simulations of thermal ALD on one face of the film, every 25 °C from 50 to 650 °C, with rate constants from plane-wave DFT: rev-vdW-DF2's structures and vibrations, and each functional's single points. Doses are 10 Pa of the precursor for 2 s and 100 Pa of each co-reactant for 10 s. optB88-vdW is close kin to rev-vdW-DF2, and RPBE has no dispersion, which can give a molecule a false barrier to landing. The model has only the film's own surface and buries free carbon only where a quantity says so, so it can miss the decomposition that ends a real window. It assumes that by-products never return, so that an uphill cycle can run, that a dose of Si or B limits itself, and that just one layer of a compound film can react in a cycle, and mixes freely. It also assumes that H and a co-reactant's own species don't crowd the precursor's, though in DFT's layers they do. Many windows rest on that, so a note gives rev-vdW-DF2's value with shared crowding where it differs. Each cycle has its own list of steps, whose choice can change a carbon-bearing precursor's growth hundreds of times, and decide whether there is any. A full layer can jam, since a step's products need their whole size in it, which can give a false lack of growth. Growth can be very sensitive to those sizes: making one residue 7% smaller cut one cycle's a hundredfold, and giving fragments that differ only in H their own sizes, in place of one, moved some onsets by over 200 K, in several functionals alike. Growth counts as the film's where it's near its composition, the precursor doesn't go on depositing with its residues, and no one foreign solid stays favoured, with over one atom a nm² of its foreign elements on the face, through all the doses (in unlimited growth, the precursor's) of the last cycle, or of most of the last ones where they swing. One usually is after some dose, so a real film may be impure. Growth doesn't count as self-limited where a longer dose of the precursor, or of a co-reactant with Al or Zn, was found to raise the deposit steeply, to several layers. All four functionals put every checked deposition from a halide, a carbonyl or RuO4 too far uphill, by about half of its enthalpy's mean size, so a lack of growth, or etching, may be false even where they agree. This model missed our pass mark against published processes (70% of each outcome right, and temperatures within 50 K, better than guessing their median and 75% in order). So did an earlier version, whose cases guided its changes. It ran at its own doses, on flat faces, and is fitted to no case, but wasn't built blind to any. Growth counted, self-limited or not, at any temperature that the paper tried, unless one foreign solid stayed favoured. The figures are rev-vdW-DF2's. Its new cases are too few for a pass. Of 6 processes that grew the metal, it grew it in 3, but all of those are just old cases with one more dose. In 6 that grew an oxide or a nitride, it grew no metal, but nothing else either. For 7 precursors, its temperatures of decomposition were a mean 219 K from the published ones (42% of the absolute temperature; +162 K with its sign), or 120 K (23%; +40 K) if their carbon can become graphite, against 85 K for guessing their median. Many of the published ones are only upper bounds, and one is disputed. On the old cases, which are no test of the changes, it grew the metal in 19 of the 24 that did (RPBE in 4, and rev-vdW-DF2 in 2 if every adsorbate crowds every other), and wrongly in 3 of the 11 that didn't. It was off by 78 K (16%; +58 K) in 18 lowest reported temperatures of growth, against 47 K for guessing, and by 267 K (50%; +255 K) in 8 of decomposition, or 126 K (24%; +37 K) with graphite, against 86 K. Temperatures outside 50 to 650 °C count as those ends, and without graphite 9 of the 15 precursors didn't decompose below 650 °C. Most of the processes that grew the metal burn the ligands of Ru, Rh or Ir, and none confirms the model's growth from a chloride, or of a silicide or an aluminide. The model also missed our pass mark on published processes for Co, Cu, Ni, Pt, W and four nitrides, with no silicide or aluminide among them. They were listed beforehand, but the model was then changed after runs on closely related cycles, and a few weren't calculated. In rev-vdW-DF2 it grew the metal in 13 of 15 that did (7 if every adsorbate crowds every other, and 4 in RPBE), though two of those were only a Cu precursor's own decomposition. The count stayed at 13 until more of nitrogen's steps were added, which made it 14, but that came after these results had been seen, so the gain is no test. It grew the metal in just 2 of 12 more that had been set aside as poorer tests. It grew a conducting nitride in 2 of 10 that did, and only from 450 °C. Of 28 that gave an oxide, another nitride or nothing, it wrongly grew the conductor in 11 (4 with that crowding), and nothing in 14. With O₂ or O₃ as the only co-reactant, all 12 processes of Co, Cu, Ni and W really gave oxides, but it gave the metal in 7. It was off by a mean 122 K (23% of the absolute temperature; +89 K with its sign) in 11 lowest reported temperatures of growth, most of all on the nitrides, against 79 K for guessing their median. In 11 temperatures of decomposition, many only bounds and none on Cu or Ni, it was off by 264 K (51%; +264 K), or 135 K (26%; +84 K) with graphite, against 66 K. Those figures count as 650 °C the 2 that didn't grow below that, and the 7 that didn't decompose (1 with graphite)."], "members": [{"member": "Pt(CH2CHCH2)2", "note": "Perhaps lower in rev-vdW-DF2, r²SCAN+rVV10 and optB88-vdW. As the precursor lands, a ligand already lets go of much of its hold on the metal, so its binding includes that, and its first barriers aren't those of the whole molecule. Whether a search finds such a form is partly chance, and can make similar precursors' binding differ by over 2 eV. The precursor's carbon has no sink in the model's main runs, so any that stays shuts the face, and limits the growth by assumption. A lack of deposition by the precursor alone, or a window's upper end, is therefore no sign that it's stable. In the other limit, if its carbon can also become graphite with no barrier, which may be too easy, the precursor alone first goes on depositing at 50 °C in rev-vdW-DF2. Only bare C atoms and chains become graphite, so any other fragments can jam the face, and delay that by over 100 K.", "rev-vdW-DF2": 323.0, "r²SCAN+rVV10": 323.0, "optB88-vdW": 323.0, "RPBE": 348.0}, {"member": "Pt(CH3)2(CO)2", "note": "Perhaps lower in rev-vdW-DF2, r²SCAN+rVV10, optB88-vdW and RPBE. The precursor's carbon has no sink in the model's main runs, so any that stays shuts the face, and limits the growth by assumption. A lack of deposition by the precursor alone, or a window's upper end, is therefore no sign that it's stable. In the other limit, if its carbon can also become graphite with no barrier, which may be too easy, the precursor alone first goes on depositing at 125 °C in rev-vdW-DF2. Only bare C atoms and chains become graphite, so any other fragments can jam the face, and delay that by over 100 K.", "rev-vdW-DF2": 323.0, "r²SCAN+rVV10": 323.0, "optB88-vdW": 323.0, "RPBE": 323.0}, {"member": "Pt(CH3)2(cod)", "note": "None up to 923 K in RPBE. Perhaps lower in rev-vdW-DF2, r²SCAN+rVV10 and optB88-vdW. As the precursor lands, a ligand already lets go of much of its hold on the metal, so its binding includes that, and its first barriers aren't those of the whole molecule. Whether a search finds such a form is partly chance, and can make similar precursors' binding differ by over 2 eV. The precursor's carbon has no sink in the model's main runs, so any that stays shuts the face, and limits the growth by assumption. A lack of deposition by the precursor alone, or a window's upper end, is therefore no sign that it's stable. In the other limit, if its carbon can also become graphite with no barrier, which may be too easy, the precursor alone first goes on depositing at 450 °C in rev-vdW-DF2. Only bare C atoms and chains become graphite, so any other fragments can jam the face, and delay that by over 100 K.", "rev-vdW-DF2": 323.0, "r²SCAN+rVV10": 323.0, "optB88-vdW": 323.0}, {"member": "Pt(CH3)3Cp", "note": "None up to 923 K in RPBE. Perhaps lower in rev-vdW-DF2, r²SCAN+rVV10 and optB88-vdW. As the precursor lands, a ligand already lets go of much of its hold on the metal, so its binding includes that, and its first barriers aren't those of the whole molecule. Whether a search finds such a form is partly chance, and can make similar precursors' binding differ by over 2 eV. The precursor's carbon has no sink in the model's main runs, so any that stays shuts the face, and limits the growth by assumption. A lack of deposition by the precursor alone, or a window's upper end, is therefore no sign that it's stable. In the other limit, if its carbon can also become graphite with no barrier, which may be too easy, the precursor alone first goes on depositing at 425 °C in rev-vdW-DF2. Only bare C atoms and chains become graphite, so any other fragments can jam the face, and delay that by over 100 K.", "rev-vdW-DF2": 323.0, "r²SCAN+rVV10": 323.0, "optB88-vdW": 323.0}, {"member": "Pt(MeCp)(CH3)3", "note": "None up to 923 K in RPBE. Perhaps lower in rev-vdW-DF2, r²SCAN+rVV10 and optB88-vdW. The precursor's carbon has no sink in the model's main runs, so any that stays shuts the face, and limits the growth by assumption. A lack of deposition by the precursor alone, or a window's upper end, is therefore no sign that it's stable. In the other limit, if its carbon can also become graphite with no barrier, which may be too easy, the precursor alone first goes on depositing at 425 °C in rev-vdW-DF2. Only bare C atoms and chains become graphite, so any other fragments can jam the face, and delay that by over 100 K.", "rev-vdW-DF2": 323.0, "r²SCAN+rVV10": 323.0, "optB88-vdW": 323.0}, {"member": "Pt(acac)2", "note": "None up to 923 K in RPBE. Perhaps lower in rev-vdW-DF2, r²SCAN+rVV10 and optB88-vdW. The precursor's carbon has no sink in the model's main runs, so any that stays shuts the face, and limits the growth by assumption. A lack of deposition by the precursor alone, or a window's upper end, is therefore no sign that it's stable. In the other limit, if its carbon can also become graphite with no barrier, which may be too easy, the precursor alone first goes on depositing at 175 °C in rev-vdW-DF2. Only bare C atoms and chains become graphite, so any other fragments can jam the face, and delay that by over 100 K.", "rev-vdW-DF2": 323.0, "r²SCAN+rVV10": 323.0, "optB88-vdW": 323.0}], "agreement": {"margin": 25.0, "all methods but RPBE": {"on_each_member's_sign": {"agree": 6, "disagree": 0}, "on_each_pair's_order": {"agree": 0, "disagree": 0, "too_close_to_tell": 15}}, "all methods": {"on_each_member's_sign": {"agree": 6, "disagree": 0}, "on_each_pair's_order": {"agree": 0, "disagree": 0, "too_close_to_tell": 15}}, "r²SCAN+rVV10 against rev-vdW-DF2": {"on_each_member's_sign": {"agree": 6, "disagree": 0}, "on_each_pair's_order": {"agree": 0, "disagree": 0, "too_close_to_tell": 15}, "mean_difference": 0.0, "mean_absolute_difference_as_percent_of_the_mean_size": 0.0, "mean_absolute_difference_in_changes_between_members_as_percent_of_their_mean_size": null}, "optB88-vdW against rev-vdW-DF2": {"on_each_member's_sign": {"agree": 6, "disagree": 0}, "on_each_pair's_order": {"agree": 0, "disagree": 0, "too_close_to_tell": 15}, "mean_difference": 0.0, "mean_absolute_difference_as_percent_of_the_mean_size": 0.0, "mean_absolute_difference_in_changes_between_members_as_percent_of_their_mean_size": null}, "RPBE against rev-vdW-DF2": {"on_each_member's_sign": {"agree": 2, "disagree": 0}, "on_each_pair's_order": {"agree": 0, "disagree": 0, "too_close_to_tell": 1}, "mean_difference": 12.5, "mean_absolute_difference_as_percent_of_the_mean_size": 3.9, "mean_absolute_difference_in_changes_between_members_as_percent_of_their_mean_size": null}}}, {"quantity": "the lowest temperature at which the precursor by itself goes on depositing if its carbon can also become graphite with no barrier, in K", "methods_and_checks": ["Our own mean-field simulations of thermal ALD on one face of the film, every 25 °C from 50 to 650 °C, with rate constants from plane-wave DFT: rev-vdW-DF2's structures and vibrations, and each functional's single points. Doses are 10 Pa of the precursor for 2 s and 100 Pa of each co-reactant for 10 s. optB88-vdW is close kin to rev-vdW-DF2, and RPBE has no dispersion, which can give a molecule a false barrier to landing. The model has only the film's own surface and buries free carbon only where a quantity says so, so it can miss the decomposition that ends a real window. It assumes that by-products never return, so that an uphill cycle can run, that a dose of Si or B limits itself, and that just one layer of a compound film can react in a cycle, and mixes freely. It also assumes that H and a co-reactant's own species don't crowd the precursor's, though in DFT's layers they do. Many windows rest on that, so a note gives rev-vdW-DF2's value with shared crowding where it differs. Each cycle has its own list of steps, whose choice can change a carbon-bearing precursor's growth hundreds of times, and decide whether there is any. A full layer can jam, since a step's products need their whole size in it, which can give a false lack of growth. Growth can be very sensitive to those sizes: making one residue 7% smaller cut one cycle's a hundredfold, and giving fragments that differ only in H their own sizes, in place of one, moved some onsets by over 200 K, in several functionals alike. Growth counts as the film's where it's near its composition, the precursor doesn't go on depositing with its residues, and no one foreign solid stays favoured, with over one atom a nm² of its foreign elements on the face, through all the doses (in unlimited growth, the precursor's) of the last cycle, or of most of the last ones where they swing. One usually is after some dose, so a real film may be impure. Growth doesn't count as self-limited where a longer dose of the precursor, or of a co-reactant with Al or Zn, was found to raise the deposit steeply, to several layers. All four functionals put every checked deposition from a halide, a carbonyl or RuO4 too far uphill, by about half of its enthalpy's mean size, so a lack of growth, or etching, may be false even where they agree. This model missed our pass mark against published processes (70% of each outcome right, and temperatures within 50 K, better than guessing their median and 75% in order). So did an earlier version, whose cases guided its changes. It ran at its own doses, on flat faces, and is fitted to no case, but wasn't built blind to any. Growth counted, self-limited or not, at any temperature that the paper tried, unless one foreign solid stayed favoured. The figures are rev-vdW-DF2's. Its new cases are too few for a pass. Of 6 processes that grew the metal, it grew it in 3, but all of those are just old cases with one more dose. In 6 that grew an oxide or a nitride, it grew no metal, but nothing else either. For 7 precursors, its temperatures of decomposition were a mean 219 K from the published ones (42% of the absolute temperature; +162 K with its sign), or 120 K (23%; +40 K) if their carbon can become graphite, against 85 K for guessing their median. Many of the published ones are only upper bounds, and one is disputed. On the old cases, which are no test of the changes, it grew the metal in 19 of the 24 that did (RPBE in 4, and rev-vdW-DF2 in 2 if every adsorbate crowds every other), and wrongly in 3 of the 11 that didn't. It was off by 78 K (16%; +58 K) in 18 lowest reported temperatures of growth, against 47 K for guessing, and by 267 K (50%; +255 K) in 8 of decomposition, or 126 K (24%; +37 K) with graphite, against 86 K. Temperatures outside 50 to 650 °C count as those ends, and without graphite 9 of the 15 precursors didn't decompose below 650 °C. Most of the processes that grew the metal burn the ligands of Ru, Rh or Ir, and none confirms the model's growth from a chloride, or of a silicide or an aluminide. The model also missed our pass mark on published processes for Co, Cu, Ni, Pt, W and four nitrides, with no silicide or aluminide among them. They were listed beforehand, but the model was then changed after runs on closely related cycles, and a few weren't calculated. In rev-vdW-DF2 it grew the metal in 13 of 15 that did (7 if every adsorbate crowds every other, and 4 in RPBE), though two of those were only a Cu precursor's own decomposition. The count stayed at 13 until more of nitrogen's steps were added, which made it 14, but that came after these results had been seen, so the gain is no test. It grew the metal in just 2 of 12 more that had been set aside as poorer tests. It grew a conducting nitride in 2 of 10 that did, and only from 450 °C. Of 28 that gave an oxide, another nitride or nothing, it wrongly grew the conductor in 11 (4 with that crowding), and nothing in 14. With O₂ or O₃ as the only co-reactant, all 12 processes of Co, Cu, Ni and W really gave oxides, but it gave the metal in 7. It was off by a mean 122 K (23% of the absolute temperature; +89 K with its sign) in 11 lowest reported temperatures of growth, most of all on the nitrides, against 79 K for guessing their median. In 11 temperatures of decomposition, many only bounds and none on Cu or Ni, it was off by 264 K (51%; +264 K), or 135 K (26%; +84 K) with graphite, against 66 K. Those figures count as 650 °C the 2 that didn't grow below that, and the 7 that didn't decompose (1 with graphite)."], "members": [{"member": "Pt(CH2CHCH2)2", "note": "Perhaps lower in rev-vdW-DF2, r²SCAN+rVV10 and optB88-vdW. As the precursor lands, a ligand already lets go of much of its hold on the metal, so its binding includes that, and its first barriers aren't those of the whole molecule. Whether a search finds such a form is partly chance, and can make similar precursors' binding differ by over 2 eV. The precursor's carbon has no sink in the model's main runs, so any that stays shuts the face, and limits the growth by assumption. A lack of deposition by the precursor alone, or a window's upper end, is therefore no sign that it's stable. In the other limit, if its carbon can also become graphite with no barrier, which may be too easy, the precursor alone first goes on depositing at 50 °C in rev-vdW-DF2. Only bare C atoms and chains become graphite, so any other fragments can jam the face, and delay that by over 100 K.", "rev-vdW-DF2": 323.0, "r²SCAN+rVV10": 323.0, "optB88-vdW": 323.0, "RPBE": 473.0}, {"member": "Pt(CH3)2(CO)2", "note": "With shared crowding, 473 K. The precursor's carbon has no sink in the model's main runs, so any that stays shuts the face, and limits the growth by assumption. A lack of deposition by the precursor alone, or a window's upper end, is therefore no sign that it's stable. In the other limit, if its carbon can also become graphite with no barrier, which may be too easy, the precursor alone first goes on depositing at 125 °C in rev-vdW-DF2. Only bare C atoms and chains become graphite, so any other fragments can jam the face, and delay that by over 100 K.", "rev-vdW-DF2": 398.0, "r²SCAN+rVV10": 398.0, "optB88-vdW": 398.0, "RPBE": 398.0}, {"member": "Pt(CH3)2(cod)", "note": "No temperature can be given in RPBE. With shared crowding, 673 K. As the precursor lands, a ligand already lets go of much of its hold on the metal, so its binding includes that, and its first barriers aren't those of the whole molecule. Whether a search finds such a form is partly chance, and can make similar precursors' binding differ by over 2 eV. The precursor's carbon has no sink in the model's main runs, so any that stays shuts the face, and limits the growth by assumption. A lack of deposition by the precursor alone, or a window's upper end, is therefore no sign that it's stable. In the other limit, if its carbon can also become graphite with no barrier, which may be too easy, the precursor alone first goes on depositing at 450 °C in rev-vdW-DF2. Only bare C atoms and chains become graphite, so any other fragments can jam the face, and delay that by over 100 K.", "rev-vdW-DF2": 723.0, "r²SCAN+rVV10": 773.0, "optB88-vdW": 673.0}, {"member": "Pt(CH3)3Cp", "note": "No temperature can be given in RPBE. With shared crowding, 723 K. As the precursor lands, a ligand already lets go of much of its hold on the metal, so its binding includes that, and its first barriers aren't those of the whole molecule. Whether a search finds such a form is partly chance, and can make similar precursors' binding differ by over 2 eV. The precursor's carbon has no sink in the model's main runs, so any that stays shuts the face, and limits the growth by assumption. A lack of deposition by the precursor alone, or a window's upper end, is therefore no sign that it's stable. In the other limit, if its carbon can also become graphite with no barrier, which may be too easy, the precursor alone first goes on depositing at 425 °C in rev-vdW-DF2. Only bare C atoms and chains become graphite, so any other fragments can jam the face, and delay that by over 100 K.", "rev-vdW-DF2": 698.0, "r²SCAN+rVV10": 773.0, "optB88-vdW": 698.0}, {"member": "Pt(MeCp)(CH3)3", "note": "No temperature can be given in RPBE. With shared crowding, 673 K. The precursor's carbon has no sink in the model's main runs, so any that stays shuts the face, and limits the growth by assumption. A lack of deposition by the precursor alone, or a window's upper end, is therefore no sign that it's stable. In the other limit, if its carbon can also become graphite with no barrier, which may be too easy, the precursor alone first goes on depositing at 425 °C in rev-vdW-DF2. Only bare C atoms and chains become graphite, so any other fragments can jam the face, and delay that by over 100 K.", "rev-vdW-DF2": 698.0, "r²SCAN+rVV10": 748.0, "optB88-vdW": 498.0}, {"member": "Pt(acac)2", "note": "No temperature can be given in RPBE. With shared crowding, 473 K. The precursor's carbon has no sink in the model's main runs, so any that stays shuts the face, and limits the growth by assumption. A lack of deposition by the precursor alone, or a window's upper end, is therefore no sign that it's stable. In the other limit, if its carbon can also become graphite with no barrier, which may be too easy, the precursor alone first goes on depositing at 175 °C in rev-vdW-DF2. Only bare C atoms and chains become graphite, so any other fragments can jam the face, and delay that by over 100 K.", "rev-vdW-DF2": 448.0, "r²SCAN+rVV10": 423.0, "optB88-vdW": 473.0}], "agreement": {"margin": 25.0, "all methods but RPBE": {"on_each_member's_sign": {"agree": 6, "disagree": 0}, "on_each_pair's_order": {"agree": 10, "disagree": 0, "too_close_to_tell": 5}}, "all methods": {"on_each_member's_sign": {"agree": 6, "disagree": 0}, "on_each_pair's_order": {"agree": 9, "disagree": 1, "too_close_to_tell": 5}}, "r²SCAN+rVV10 against rev-vdW-DF2": {"on_each_member's_sign": {"agree": 6, "disagree": 0}, "on_each_pair's_order": {"agree": 11, "disagree": 0, "too_close_to_tell": 4}, "mean_difference": 25.0, "mean_absolute_difference_as_percent_of_the_mean_size": 6.1, "mean_absolute_difference_in_changes_between_members_as_percent_of_their_mean_size": 22.2}, "optB88-vdW against rev-vdW-DF2": {"on_each_member's_sign": {"agree": 6, "disagree": 0}, "on_each_pair's_order": {"agree": 11, "disagree": 0, "too_close_to_tell": 4}, "mean_difference": -37.5, "mean_absolute_difference_as_percent_of_the_mean_size": 8.4, "mean_absolute_difference_in_changes_between_members_as_percent_of_their_mean_size": 40.5}, "RPBE against rev-vdW-DF2": {"on_each_member's_sign": {"agree": 2, "disagree": 0}, "on_each_pair's_order": {"agree": 0, "disagree": 1}, "mean_difference": 75.0, "mean_absolute_difference_as_percent_of_the_mean_size": 20.8, "mean_absolute_difference_in_changes_between_members_as_percent_of_their_mean_size": 200.0}}}, {"quantity": "the width of the film's window of self-limited growth up to 400 °C, in K (25 for each temperature in it)", "methods_and_checks": ["Our own mean-field simulations of thermal ALD on one face of the film, every 25 °C from 50 to 650 °C, with rate constants from plane-wave DFT: rev-vdW-DF2's structures and vibrations, and each functional's single points. Doses are 10 Pa of the precursor for 2 s and 100 Pa of each co-reactant for 10 s. optB88-vdW is close kin to rev-vdW-DF2, and RPBE has no dispersion, which can give a molecule a false barrier to landing. The model has only the film's own surface and buries free carbon only where a quantity says so, so it can miss the decomposition that ends a real window. It assumes that by-products never return, so that an uphill cycle can run, that a dose of Si or B limits itself, and that just one layer of a compound film can react in a cycle, and mixes freely. It also assumes that H and a co-reactant's own species don't crowd the precursor's, though in DFT's layers they do. Many windows rest on that, so a note gives rev-vdW-DF2's value with shared crowding where it differs. Each cycle has its own list of steps, whose choice can change a carbon-bearing precursor's growth hundreds of times, and decide whether there is any. A full layer can jam, since a step's products need their whole size in it, which can give a false lack of growth. Growth can be very sensitive to those sizes: making one residue 7% smaller cut one cycle's a hundredfold, and giving fragments that differ only in H their own sizes, in place of one, moved some onsets by over 200 K, in several functionals alike. Growth counts as the film's where it's near its composition, the precursor doesn't go on depositing with its residues, and no one foreign solid stays favoured, with over one atom a nm² of its foreign elements on the face, through all the doses (in unlimited growth, the precursor's) of the last cycle, or of most of the last ones where they swing. One usually is after some dose, so a real film may be impure. Growth doesn't count as self-limited where a longer dose of the precursor, or of a co-reactant with Al or Zn, was found to raise the deposit steeply, to several layers. All four functionals put every checked deposition from a halide, a carbonyl or RuO4 too far uphill, by about half of its enthalpy's mean size, so a lack of growth, or etching, may be false even where they agree. This model missed our pass mark against published processes (70% of each outcome right, and temperatures within 50 K, better than guessing their median and 75% in order). So did an earlier version, whose cases guided its changes. It ran at its own doses, on flat faces, and is fitted to no case, but wasn't built blind to any. Growth counted, self-limited or not, at any temperature that the paper tried, unless one foreign solid stayed favoured. The figures are rev-vdW-DF2's. Its new cases are too few for a pass. Of 6 processes that grew the metal, it grew it in 3, but all of those are just old cases with one more dose. In 6 that grew an oxide or a nitride, it grew no metal, but nothing else either. For 7 precursors, its temperatures of decomposition were a mean 219 K from the published ones (42% of the absolute temperature; +162 K with its sign), or 120 K (23%; +40 K) if their carbon can become graphite, against 85 K for guessing their median. Many of the published ones are only upper bounds, and one is disputed. On the old cases, which are no test of the changes, it grew the metal in 19 of the 24 that did (RPBE in 4, and rev-vdW-DF2 in 2 if every adsorbate crowds every other), and wrongly in 3 of the 11 that didn't. It was off by 78 K (16%; +58 K) in 18 lowest reported temperatures of growth, against 47 K for guessing, and by 267 K (50%; +255 K) in 8 of decomposition, or 126 K (24%; +37 K) with graphite, against 86 K. Temperatures outside 50 to 650 °C count as those ends, and without graphite 9 of the 15 precursors didn't decompose below 650 °C. Most of the processes that grew the metal burn the ligands of Ru, Rh or Ir, and none confirms the model's growth from a chloride, or of a silicide or an aluminide. The model also missed our pass mark on published processes for Co, Cu, Ni, Pt, W and four nitrides, with no silicide or aluminide among them. They were listed beforehand, but the model was then changed after runs on closely related cycles, and a few weren't calculated. In rev-vdW-DF2 it grew the metal in 13 of 15 that did (7 if every adsorbate crowds every other, and 4 in RPBE), though two of those were only a Cu precursor's own decomposition. The count stayed at 13 until more of nitrogen's steps were added, which made it 14, but that came after these results had been seen, so the gain is no test. It grew the metal in just 2 of 12 more that had been set aside as poorer tests. It grew a conducting nitride in 2 of 10 that did, and only from 450 °C. Of 28 that gave an oxide, another nitride or nothing, it wrongly grew the conductor in 11 (4 with that crowding), and nothing in 14. With O₂ or O₃ as the only co-reactant, all 12 processes of Co, Cu, Ni and W really gave oxides, but it gave the metal in 7. It was off by a mean 122 K (23% of the absolute temperature; +89 K with its sign) in 11 lowest reported temperatures of growth, most of all on the nitrides, against 79 K for guessing their median. In 11 temperatures of decomposition, many only bounds and none on Cu or Ni, it was off by 264 K (51%; +264 K), or 135 K (26%; +84 K) with graphite, against 66 K. Those figures count as 650 °C the 2 that didn't grow below that, and the 7 that didn't decompose (1 with graphite)."], "members": [{"member": "Pt(CH2CHCH2)2", "note": "As the precursor lands, a ligand already lets go of much of its hold on the metal, so its binding includes that, and its first barriers aren't those of the whole molecule. Whether a search finds such a form is partly chance, and can make similar precursors' binding differ by over 2 eV. The precursor's carbon has no sink in the model's main runs, so any that stays shuts the face, and limits the growth by assumption. A lack of deposition by the precursor alone, or a window's upper end, is therefore no sign that it's stable. In the other limit, if its carbon can also become graphite with no barrier, which may be too easy, the precursor alone first goes on depositing at 50 °C in rev-vdW-DF2. Only bare C atoms and chains become graphite, so any other fragments can jam the face, and delay that by over 100 K. Growth counts as self-limited at 300 °C in rev-vdW-DF2; 350 to 400 °C in r²SCAN+rVV10; 250 °C in optB88-vdW; 650 °C in RPBE, though it's unlimited at a lower temperature. Only thresholds tell the two apart, so it may still rise in step with the dose. ", "rev-vdW-DF2": 0.0, "r²SCAN+rVV10": 0.0, "optB88-vdW": 0.0, "RPBE": 0.0}, {"member": "Pt(CH3)2(CO)2", "note": "The precursor's carbon has no sink in the model's main runs, so any that stays shuts the face, and limits the growth by assumption. A lack of deposition by the precursor alone, or a window's upper end, is therefore no sign that it's stable. In the other limit, if its carbon can also become graphite with no barrier, which may be too easy, the precursor alone first goes on depositing at 125 °C in rev-vdW-DF2. Only bare C atoms and chains become graphite, so any other fragments can jam the face, and delay that by over 100 K. ", "rev-vdW-DF2": 0.0, "r²SCAN+rVV10": 0.0, "optB88-vdW": 0.0, "RPBE": 0.0}, {"member": "Pt(CH3)2(cod)", "note": "As the precursor lands, a ligand already lets go of much of its hold on the metal, so its binding includes that, and its first barriers aren't those of the whole molecule. Whether a search finds such a form is partly chance, and can make similar precursors' binding differ by over 2 eV. The precursor's carbon has no sink in the model's main runs, so any that stays shuts the face, and limits the growth by assumption. A lack of deposition by the precursor alone, or a window's upper end, is therefore no sign that it's stable. In the other limit, if its carbon can also become graphite with no barrier, which may be too easy, the precursor alone first goes on depositing at 450 °C in rev-vdW-DF2. Only bare C atoms and chains become graphite, so any other fragments can jam the face, and delay that by over 100 K.", "rev-vdW-DF2": 0.0, "r²SCAN+rVV10": 0.0, "optB88-vdW": 0.0, "RPBE": 0.0}, {"member": "Pt(CH3)3Cp", "note": "As the precursor lands, a ligand already lets go of much of its hold on the metal, so its binding includes that, and its first barriers aren't those of the whole molecule. Whether a search finds such a form is partly chance, and can make similar precursors' binding differ by over 2 eV. The precursor's carbon has no sink in the model's main runs, so any that stays shuts the face, and limits the growth by assumption. A lack of deposition by the precursor alone, or a window's upper end, is therefore no sign that it's stable. In the other limit, if its carbon can also become graphite with no barrier, which may be too easy, the precursor alone first goes on depositing at 425 °C in rev-vdW-DF2. Only bare C atoms and chains become graphite, so any other fragments can jam the face, and delay that by over 100 K.", "rev-vdW-DF2": 0.0, "r²SCAN+rVV10": 0.0, "optB88-vdW": 0.0, "RPBE": 0.0}, {"member": "Pt(MeCp)(CH3)3", "note": "The precursor's carbon has no sink in the model's main runs, so any that stays shuts the face, and limits the growth by assumption. A lack of deposition by the precursor alone, or a window's upper end, is therefore no sign that it's stable. In the other limit, if its carbon can also become graphite with no barrier, which may be too easy, the precursor alone first goes on depositing at 425 °C in rev-vdW-DF2. Only bare C atoms and chains become graphite, so any other fragments can jam the face, and delay that by over 100 K. ", "rev-vdW-DF2": 0.0, "r²SCAN+rVV10": 0.0, "optB88-vdW": 0.0, "RPBE": 0.0}, {"member": "Pt(PF3)4", "rev-vdW-DF2": 0.0, "r²SCAN+rVV10": 0.0, "optB88-vdW": 0.0, "RPBE": 0.0}, {"member": "Pt(acac)2", "note": "With shared crowding, 100 K. The precursor's carbon has no sink in the model's main runs, so any that stays shuts the face, and limits the growth by assumption. A lack of deposition by the precursor alone, or a window's upper end, is therefore no sign that it's stable. In the other limit, if its carbon can also become graphite with no barrier, which may be too easy, the precursor alone first goes on depositing at 175 °C in rev-vdW-DF2. Only bare C atoms and chains become graphite, so any other fragments can jam the face, and delay that by over 100 K.", "rev-vdW-DF2": 0.0, "r²SCAN+rVV10": 0.0, "optB88-vdW": 0.0, "RPBE": 0.0}, {"member": "PtF6", "note": "PtF4 leaves as fast as its vapour pressure in the model allows at 50 to 75 °C in rev-vdW-DF2; 175 °C in r²SCAN+rVV10; 100 to 125 °C in optB88-vdW. That rate is an upper bound, and the pressure can be several powers of ten off, so any etching, onset or end of growth there is unsure.", "rev-vdW-DF2": 0.0, "r²SCAN+rVV10": 0.0, "optB88-vdW": 0.0, "RPBE": 0.0}], "agreement": {"margin": 25.0, "all methods but RPBE": {"on_each_member's_sign": {"agree": 0, "disagree": 0, "too_close_to_tell": 8}, "on_each_pair's_order": {"agree": 0, "disagree": 0, "too_close_to_tell": 28}}, "all methods": {"on_each_member's_sign": {"agree": 0, "disagree": 0, "too_close_to_tell": 8}, "on_each_pair's_order": {"agree": 0, "disagree": 0, "too_close_to_tell": 28}}, "r²SCAN+rVV10 against rev-vdW-DF2": {"on_each_member's_sign": {"agree": 0, "disagree": 0, "too_close_to_tell": 8}, "on_each_pair's_order": {"agree": 0, "disagree": 0, "too_close_to_tell": 28}, "mean_difference": 0.0, "mean_absolute_difference_as_percent_of_the_mean_size": null, "mean_absolute_difference_in_changes_between_members_as_percent_of_their_mean_size": null}, "optB88-vdW against rev-vdW-DF2": {"on_each_member's_sign": {"agree": 0, "disagree": 0, "too_close_to_tell": 8}, "on_each_pair's_order": {"agree": 0, "disagree": 0, "too_close_to_tell": 28}, "mean_difference": 0.0, "mean_absolute_difference_as_percent_of_the_mean_size": null, "mean_absolute_difference_in_changes_between_members_as_percent_of_their_mean_size": null}, "RPBE against rev-vdW-DF2": {"on_each_member's_sign": {"agree": 0, "disagree": 0, "too_close_to_tell": 8}, "on_each_pair's_order": {"agree": 0, "disagree": 0, "too_close_to_tell": 28}, "mean_difference": 0.0, "mean_absolute_difference_as_percent_of_the_mean_size": null, "mean_absolute_difference_in_changes_between_members_as_percent_of_their_mean_size": null}}}]}